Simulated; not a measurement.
{"formula": "TiAt2", "space_group": "P-3m1", "property": "band gap", "method": {"name": "HSE06, without phonons or spin–orbit coupling, but for the values that name the coupling", "program": "dft", "known_error": "In our tests on 44 magnetic insulators of 3d metals, HSE06 missed the measured gap, mostly an edge of absorption, by 0.7 eV on average, and was usually too wide."}, "notes": ["Whether the gap is direct is judged in the zone of the magnetic cell, which is twice as large as the crystal's primitive cell and folds its bands.", "HSE06 can hold up moments and open a false gap in a compound that is really a metal, as many with one d electron or a mixed valence are.", "That is with the moments along c, and is only an estimate, since a magnet's band edges may be other states in the two methods.", "The remaining notes are on the crystal's structure and ground state.", "Nearly all the compounds of At from which the hull is built are copies of like elements' compounds, so a missing competing phase is likelier than usual.", "Spin–orbit coupling, left out unless a result names it, is strong in At. In our r²SCAN tests it raised four astatides' formation energies by 0.2 eV per At atom, lowered KAtF₄'s by as much, and narrowed the astatides' gaps by up to 0.9 eV.", "A non-collinear magnetic order, of which none was calculated, may be lower.", "r²SCAN+rVV10 can choose the wrong magnetic order, or give one to a crystal that really has none."], "caution": "The crystal's structure or ground state is in some doubt; see the notes after the results.", "structure": {"cell": {"a": 4.233, "c": 6.988}, "sites": [["Ti", "1a", 0, 0, 0], ["At", "2d", "1/3", "2/3", 0.2485]], "relaxed_in": "r²SCAN+rVV10", "starting_structure": "a guess, made by putting other elements into another crystal's structure, with its cell estimated from like compounds, by learned potentials and a fit to DFT's volumes"}, "values": {"band_gap_eV": 2.28, "gap_type": "indirect", "least_direct_gap_eV": 2.52, "band_gap_with_spin_orbit_eV": 2.22}, "ground_state": {"method": "r²SCAN+rVV10", "program": "dft", "energy_above_hull_meV_per_atom": 0, "band_gap_eV": 0.75, "band_gap_with_spin_orbit_eV": 0.69, "magnetic_order": "antiferromagnetic"}, "notes_on_the_results": {"notes": ["The gap with spin–orbit coupling is HSE06's, less the 0.06 eV that the coupling takes from the gap in r²SCAN+rVV10 on this structure.", "The coupling changes the ground state's gap by at most a third, and on average narrows its direct gaps by under a third of the least one, so the bands are taken not to be inverted by it.", "The remaining notes are on the crystal's structure and ground state.", "In its magnetic order, a distortion strains the crystal by up to 0.2%, which is averaged out in the structure that is given."]}, "run_times": {"this_property": ["HSE06 single point with band energies (6 atoms, 45 k-points, bands at 13 k-points, spin-polarised): 3.0 min on 16 vCPUs (Intel Xeon)."]}}